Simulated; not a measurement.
{"title": "Electromigration barriers: the Al antisite with a vacancy in Al3Ni", "crystal": {"formula": "Al3Ni", "structure": "space group Pnma", "space group": "Pnma (62)", "r²SCAN conventional cell's edges in Å, and its angles": [6.584, 7.307, 4.767, 90.0, 90.0, 90.0]}, "method": "Plane-wave PAW DFT in our DFT code, in a periodic cell of 128 sites, at the perfect crystal's lattice at 0 K, with no spin–orbit coupling or zero-point energy. The learned potential PET-MAD proposed the starting structures, and gives none of the values. Structures and vibrations are r²SCAN's, without spin, with 0.25 eV of Gaussian smearing and k-points about 0.24 Å⁻¹ apart. Energies are single points on an interpolated mesh that is three times as fine, extrapolated from 0.15 eV of smearing to none, each with a search for lower electronic and magnetic states at 0.33 Å⁻¹. PBEsol and RPBE take those structures, scaled to their own volumes of the crystal. The smooth cutoff's middle is 480 eV in r²SCAN and 360 eV in the others. Each energy is corrected to zero pressure, by r²SCAN's stress and bulk modulus. The vibrations of form 2, form 3, form 4, form 5, form 7 and the saddle of hop 13 were run separately, in 78 minutes on an H100, and aren't among its listed runs.", "lab_check": "This method missed its lab check. The main method differed from the measured values of 12 energies of vacancies' formation and migration by 12% on average; 5 elements' activation energies of self-diffusion by 3% on average; 5 elements' diffusion coefficients at high temperatures by a factor of 6.9 on average (all too low); 7 tracers' activation energies in compounds by 27% on average (5 too high); and 4 tracers' diffusion coefficients in compounds by a factor of 110 on average (all too low). Those are in Al, Co, Cu, Mo, MoSi2, Ni2Si, Ni3Al, NiAl, TiAl and W, and we found no firm value for Ru, Rh or Ir. Only the compounds' tracers were outside our limits. Compounds were taken as exactly stoichiometric, though a slight excess of one element can move their energies by more than these misses.", "our_tests": "In r²SCAN, in five or six crystals of high symmetry, cells of over twice the size moved 24 single defects' formation energies by 2% on average (0.13 eV at most), and 10 vacancies' barriers by 2% (0.08 eV). One of those cells' 9 searches for an interstitial missed its lowest form, by 0.2 eV. Denser k-points moved such energies by under 1% on average, and prefactors by up to threefold. A second search, on another potential, repeated 20 of 20 defects' barriers, and VASP's single points differed on 13 by under 1% on average (0.04 eV at most). A search can still miss a lower form or route. ", "about": "As this defect travels it carries 1 Al atom with it and 2 Ni atoms the other way. A migration barrier is the highest saddle of the lowest route found on which the defect advances without end, over the lowest form that has the same atoms, which needn't lie on that route. How much it carries depends on its number too, so the activation energy adds its formation energy, with atoms taken from or given to the bulk. That is an effective energy at 300 °C, with the chemical potentials that the bulk's single defects set at the exact composition. Rates are from classical harmonic transition-state theory, with the forms in equilibrium with each other, and are poor for barriers under about 0.15 eV. All methods use r²SCAN's vibrations of all the free atoms, in which any mode under 1.0 THz counts as that, but for a saddle's unstable one. Diffusion is that of a walk on the listed hops. A hop with no prefactor of its own takes that of r²SCAN's limiting one, and a form with no vibrations of its own takes the entropy of r²SCAN's lowest. The walk's count of parallel paths can be threefold off. The temperatures stand for a working chip, an accelerated test and the hottest step in making its wiring, at zero pressure. The current's force isn't calculated here. Lengths are in Å, volumes in Å³, charges in e and moments in μB. Bader charges are rough, and are left out where the program found their basins unstable.", "search": {"about": "The potential tried hops of near atoms of either element into an empty site, and of two in a chain where one alone fell back. The defect had to stay within about 5 Å across, with at most three further misplaced atoms or empty sites. It sought no saddle over 7 eV. r²SCAN screened the likely hops by single points, and refined the lowest routes by climbing-image elastic bands.", "on the potential": {"forms": 158, "elastic bands": 725}, "in r²SCAN": {"single points": 50, "relaxations": 26, "elastic bands": 31}}, "effective formation energy of its lowest form, eV": {"r²SCAN": 2.69, "PBEsol": 2.57, "RPBE": 2.36, "spread": "0.33 eV, or 13% of their mean size"}, "binding energy of form 1 against its parts far apart (Ni vacancy and Al on Ni's site), in eV, positive if bound": {"r²SCAN": 0.09, "PBEsol": 0.08, "RPBE": 0.08}, "supercell": [[-13.1669, 0.0, 0.0], [-6.5835, -7.3073, -9.5349], [6.5835, -7.3073, 9.5349]], "perfect crystal, in r²SCAN": {"Al": {"mean Bader charge": 1.48, "mean Bader volume": 8.9}, "Ni": {"mean Bader charge": -4.43, "mean Bader volume": 30.5}}, "forms, with energies over each method's lowest": [{"form": 1, "energy, eV": {"r²SCAN": 0.0, "PBEsol": 0.01, "RPBE": 0.01}, "in r²SCAN": {"parts": [{"part": "Ni vacancy", "neighbours": {"Al": "2 at 2.26, 2 at 2.36, 2 at 2.40, 2 at 2.46, 1 at 2.83"}, "neighbours in the perfect cell": {"Al": "5 at 2.43, 3 at 2.46, 1 at 2.68"}}, {"part": "Al on Ni's site", "neighbours": {"Al": "2 at 2.54, 3 at 2.58, 2 at 2.64, 1 at 2.73, 1 at 2.75"}}], "the parts' distances from each other, from an antisite's lattice site": [3.78], "structure": {"elements, in order": "Al97Ni30", "positions": [[-13.1126, -5.4805, -0.4226], [-12.0974, -4.0476, -3.0475], [-12.0973, -6.9133, -3.0474], [-11.0094, -3.2362, -0.6523], [-8.7923, -4.034, -4.1738], [-1.1108, -7.6889, 7.8088], [-8.7924, -6.927, -4.1735], [-7.6537, -3.1466, -1.7413], [-4.4115, -7.7155, 8.8911], [-9.9391, -5.4801, -2.0369], [-0.0346, -9.1677, 5.1654], [-3.3427, -9.1131, 6.7484], [-6.5011, -5.4808, -0.2062], [-5.124, -3.9873, -3.1201], [-5.1239, -6.9733, -3.1202], [-4.4417, -3.2395, -0.6029], [-15.4195, -4.0599, -4.0926], [-7.6977, -7.7102, 7.8007], [-15.4194, -6.9011, -4.0927], [-14.2913, -3.224, -1.7395], [2.1564, -7.7077, 8.9102], [-3.19, -5.4804, -1.8351], [-6.6589, -9.1268, 5.1707], [3.2526, -9.0874, 6.773], [-6.5271, -5.4805, 4.3732], [-5.4371, -4.0539, 1.8177], [-5.437, -6.907, 1.8179], [-4.4126, -3.2296, 4.1554], [-2.1621, -4.0563, 0.6488], [-7.7027, -7.7295, -6.5499], [-2.1621, -6.9046, 0.6487], [-1.1066, -3.2487, 3.0245], [-11.0239, -7.7205, -5.4137], [-3.2012, -5.4804, 2.807], [-0.063, -1.8303, 0.3965], [-3.3593, -1.835, 1.9867], [-13.114, -12.7877, -0.4], [-12.0437, -11.3799, -3.0218], [-5.4603, -6.8884, 6.5131], [-10.995, -10.5528, -0.6437], [-8.7329, -11.3736, -4.1298], [-7.6539, -7.8143, -1.7413], [-2.1495, -6.8945, 5.405], [-7.6941, -10.5793, -1.7259], [-11.0093, -7.7247, -0.6523], [-9.8041, -12.7877, -1.9983], [-6.618, -9.1002, -4.3693], [-9.926, -9.1555, -2.7864], [-13.1526, -5.4805, -5.1546], [-5.4831, -11.3783, 1.7518], [-12.0664, -6.8899, -7.783], [-4.4405, -10.5477, 4.1212], [-2.1757, -11.3788, 0.6309], [-1.1067, -7.7122, 3.0244], [-8.7592, -6.8893, -8.9039], [-1.1193, -10.5385, 2.9849], [-4.4126, -7.7313, 4.1553], [-9.8238, -5.4804, -6.7572], [-0.0629, -9.1305, 0.3964], [-3.3594, -9.126, 1.9866], [0.0673, -5.4805, 4.3581], [1.1284, -4.0745, 1.7224], [1.1284, -6.8863, 1.7225], [2.168, -3.2452, 4.1127], [-8.745, -4.0668, 0.6107], [-14.323, -7.7122, -6.4945], [-8.7452, -6.8943, 0.6109], [-7.7181, -3.2433, 3.0182], [-4.3837, -7.7117, -5.5101], [-9.8069, -5.4803, 2.7742], [-6.6497, -1.7931, 0.4314], [-9.9278, -1.8741, 1.9492], [-6.5289, -12.7878, -0.3921], [-5.4493, -11.3727, -3.0315], [1.1342, -6.8953, 6.5034], [-4.4271, -10.5604, -0.6247], [-15.3414, -11.3745, -4.1274], [-14.2913, -7.7369, -1.7396], [-8.758, -6.8937, 5.4075], [-14.2811, -10.558, -1.7342], [-4.4418, -7.7213, -0.603], [-3.2347, -12.7878, -1.9737], [-13.2423, -9.1413, -4.3641], [-3.3308, -9.1806, -2.762], [-6.3837, -5.4804, -5.2639], [1.149, -11.3875, 1.7451], [-5.4345, -6.8807, -7.7898], [2.1995, -10.5564, 4.0247], [-8.7677, -11.3795, 0.6573], [-7.7183, -7.7177, 3.0182], [-15.3511, -6.8888, -8.8776], [-7.7397, -10.5561, 3.0405], [2.168, -7.7156, 4.1127], [-16.431, -5.4805, -6.6852], [-6.6498, -9.1675, 0.4315], [-9.9278, -9.0871, 1.9492], [-7.2603, -5.4804, -2.6747], [-10.7349, -5.4805, -4.4776], [-12.3072, -1.8187, -2.1124], [-9.0169, -1.8215, -0.2875], [-14.0764, -5.4805, -2.6794], [-5.7051, -1.8146, -2.1105], [-2.4429, -1.8243, -0.2665], [-0.8444, -5.4804, 2.0966], [-4.1431, -5.4804, 0.3551], [-12.3195, -9.1272, -6.8645], [-9.0101, -9.1361, -5.0555], [-0.8416, -5.4805, 6.8736], [-4.1402, -5.4804, 5.0407], [-12.3071, -9.1421, -2.1125], [-9.017, -9.1396, -0.2875], [-0.8547, -12.7877, 2.0951], [-4.153, -12.7876, 0.2897], [-5.7362, -9.1411, 2.6704], [-2.4267, -9.132, 4.4794], [-7.4364, -5.4806, 2.1219], [-10.7215, -5.4805, 0.2356], [-5.7243, -9.1479, -6.9065], [-15.6066, -9.1398, -5.0416], [-7.4435, -5.4805, 6.8752], [2.434, -5.4804, 5.0249], [-5.705, -9.1461, -2.1106], [-2.4429, -9.1366, -0.2665], [-7.4593, -12.7878, 2.1351], [-10.7371, -12.7878, 0.2331], [0.859, -9.1202, 2.6284], [-9.0232, -9.1285, 4.4933]]}}}, {"form": 2, "energy, eV": {"r²SCAN": 0.01, "PBEsol": 0.0, "RPBE": 0.0}, "in r²SCAN": {"parts": ["Ni vacancy", "Al on Ni's site"], "the parts' distances from each other, from an antisite's lattice site": [4.4], "its vibrations' entropy over form 1's, with thermal expansion, in k": 0.3, "its share of these defects at 300 °C": 0.25}}, {"form": 3, "energy, eV": {"r²SCAN": 0.03, "PBEsol": 0.03, "RPBE": 0.02}, "in r²SCAN": {"parts": ["Ni vacancy", "Al on Ni's site"], "the parts' distances from each other, from an antisite's lattice site": [4.07], "its vibrations' entropy over form 1's, with thermal expansion, in k": 0.1, "its share of these defects at 300 °C": 0.26}}, {"form": 4, "energy, eV": {"r²SCAN": 0.05, "PBEsol": 0.06, "RPBE": 0.05}, "in r²SCAN": {"parts": ["Ni vacancy", "Al on Ni's site"], "the parts' distances from each other, from an antisite's lattice site": [4.4], "its vibrations' entropy over form 1's, with thermal expansion, in k": 0.2, "its share of these defects at 300 °C": 0.09}}, {"form": 5, "energy, eV": {"r²SCAN": 0.09, "PBEsol": 0.08, "RPBE": 0.07}, "in r²SCAN": {"parts": ["Ni vacancy", "Al on Ni's site"], "the parts' distances from each other, from an antisite's lattice site": [4.64], "its vibrations' entropy over form 1's, with thermal expansion, in k": 0.2, "its share of these defects at 300 °C": 0.09}}, {"form": 6, "energy, eV": {"r²SCAN": 0.09, "PBEsol": 0.09, "RPBE": 0.08}, "in r²SCAN": {"parts": ["Ni vacancy", "Al on Ni's site"], "the parts' distances from each other, from an antisite's lattice site": [4.77]}}, {"form": 7, "energy, eV": {"r²SCAN": 0.11, "PBEsol": 0.1, "RPBE": 0.09}, "in r²SCAN": {"parts": ["Ni vacancy", "Al on Ni's site"], "the parts' distances from each other, from an antisite's lattice site": [4.64], "its vibrations' entropy over form 1's, with thermal expansion, in k": 0.2, "its share of these defects at 300 °C": 0.06}}, {"form": 8, "energy, eV": {"r²SCAN": 0.22, "PBEsol": 0.22, "RPBE": 0.2}, "in r²SCAN": {"parts": ["Ni vacancy", "Al on Ni's site"], "the parts' distances from each other, from an antisite's lattice site": [4.77]}}, {"form": 9, "energy, eV": {"r²SCAN": 0.23, "PBEsol": 0.21, "RPBE": 0.2}, "in r²SCAN": {"parts": ["Ni vacancy", "Al on Ni's site"], "the parts' distances from each other, from an antisite's lattice site": [3.78]}}, {"form": 10, "energy, eV": {"r²SCAN": 0.99, "PBEsol": 1.02, "RPBE": 0.88}, "in r²SCAN": {"parts": [{"part": "Al vacancy", "site's multiplicity and symmetry": "8, 1"}, "Al on Ni's site", "Al on Ni's site"], "the parts' distances from each other, from an antisite's lattice site": [2.43, 2.43, 4.64], "other atoms far off any site, with that distance": [["Al", 0.69]]}}, {"form": 11, "energy, eV": {"r²SCAN": 1.37, "PBEsol": 1.34, "RPBE": 1.21}, "in r²SCAN": {"parts": ["Ni vacancy", "Ni vacancy", "Al on Ni's site", {"part": "Ni interstitial", "neighbours": {"Al": "2 at 2.28, 1 at 2.30, 2 at 2.42, 1 at 2.48, 2 at 2.52"}}], "the parts' distances from each other, from an antisite's lattice site": [4.64, 4.07, 2.6, 4.4, 2.89, 2.71], "other atoms far off any site, with that distance": [["Al", 0.7], ["Al", 0.63]]}}, {"form": 12, "energy, eV": {"r²SCAN": 1.41, "PBEsol": 1.38, "RPBE": 1.27}, "in r²SCAN": {"parts": ["Ni vacancy", "Ni vacancy", "Al on Ni's site", {"part": "Ni interstitial", "neighbours": {"Al": "1 at 2.26, 1 at 2.30, 1 at 2.31, 1 at 2.42, 1 at 2.45, 2 at 2.50, 1 at 2.52", "Ni": "1 at 2.66"}}], "the parts' distances from each other, from an antisite's lattice site": [3.78, 4.77, 3.4, 4.4, 2.86, 2.69], "other atoms far off any site, with that distance": [["Al", 0.71]]}}, {"form": 13, "energy, eV": {"r²SCAN": 1.51, "PBEsol": 1.46, "RPBE": 1.31}, "in r²SCAN": {"parts": ["Ni vacancy", "Al on Ni's site", "Al on Ni's site", {"part": "Ni on Al's site", "site's multiplicity and symmetry": "8, 1"}], "the parts' distances from each other, from an antisite's lattice site": [4.64, 4.07, 2.43, 3.78, 2.43, 2.46]}}, {"form": 14, "energy, eV": {"r²SCAN": 1.55, "PBEsol": 1.48, "RPBE": 1.35}, "in r²SCAN": {"parts": ["Ni vacancy", "Ni vacancy", "Al on Ni's site", {"part": "Ni interstitial", "neighbours": {"Al": "1 at 2.25, 1 at 2.33, 1 at 2.36, 2 at 2.42, 1 at 2.44, 1 at 2.46, 1 at 2.74", "Ni": "1 at 2.80"}}], "the parts' distances from each other, from an antisite's lattice site": [3.78, 4.07, 4.22, 4.64, 2.64, 2.59], "other atoms far off any site, with that distance": [["Al", 0.66]]}}, {"form": 15, "energy, eV": {"r²SCAN": 1.59, "PBEsol": 1.55, "RPBE": 1.41}, "in r²SCAN": {"parts": ["Ni vacancy", "Al on Ni's site", "Al on Ni's site", {"part": "Ni on Al's site", "site's multiplicity and symmetry": "8, 1"}], "the parts' distances from each other, from an antisite's lattice site": [3.78, 4.64, 2.43, 4.07, 2.46, 2.43], "other atoms far off any site, with that distance": [["Ni", 0.71]]}}, {"form": 16, "energy, eV": {"r²SCAN": 1.61, "PBEsol": 1.58, "RPBE": 1.47}, "in r²SCAN": {"parts": [{"part": "Al vacancy", "site's multiplicity and symmetry": "4, .m."}, "Ni vacancy", "Al on Ni's site", "Al on Ni's site", {"part": "Ni interstitial", "neighbours": {"Al": "2 at 2.29, 1 at 2.35, 3 at 2.38 to 2.40, 1 at 2.51, 1 at 2.58", "Ni": "1 at 2.76"}}], "the parts' distances from each other, from an antisite's lattice site": [2.68, 2.43, 2.47, 1.55, 4.77, 3.78, 3.24, 4.4, 2.89, 2.73], "other atoms far off any site, with that distance": [["Al", 0.96]]}}, {"form": 17, "energy, eV": {"r²SCAN": 1.67, "PBEsol": 1.64, "RPBE": 1.46}, "in r²SCAN": {"parts": ["Ni vacancy", "Al on Ni's site", "Al on Ni's site", {"part": "Ni on Al's site", "site's multiplicity and symmetry": "8, 1"}], "the parts' distances from each other, from an antisite's lattice site": [3.78, 4.07, 2.46, 4.64, 2.43, 2.43], "other atoms far off any site, with that distance": [["Ni", 0.86]]}}, {"form": 18, "energy, eV": {"r²SCAN": 1.75, "PBEsol": 1.64, "RPBE": 1.49}, "in r²SCAN": {"parts": ["Ni vacancy", "Ni vacancy", "Al on Ni's site", {"part": "Ni interstitial", "neighbours": {"Al": "1 at 2.23, 1 at 2.26, 2 at 2.28, 1 at 2.34, 1 at 2.46, 1 at 2.51"}}], "the parts' distances from each other, from an antisite's lattice site": [4.64, 4.07, 3.65, 4.4, 2.28, 2.55]}}, {"form": 19, "energy, eV": {"r²SCAN": 1.8, "PBEsol": 1.71, "RPBE": 1.55}, "in r²SCAN": {"parts": ["Ni vacancy", "Ni vacancy", "Al on Ni's site", {"part": "Ni interstitial", "neighbours": {"Al": "1 at 2.27, 1 at 2.29, 1 at 2.32, 1 at 2.35, 1 at 2.43, 1 at 2.50, 1 at 2.59, 1 at 2.78"}}], "the parts' distances from each other, from an antisite's lattice site": [4.07, 3.78, 3.87, 4.64, 2.49, 2.38], "other atoms far off any site, with that distance": [["Al", 0.88]]}}, {"form": 20, "energy, eV": {"r²SCAN": 2.02, "PBEsol": 1.89, "RPBE": 1.72}, "in r²SCAN": {"parts": ["Ni vacancy", "Ni vacancy", "Al on Ni's site", {"part": "Ni interstitial", "neighbours": {"Al": "1 at 2.22, 2 at 2.26, 1 at 2.30, 1 at 2.35, 2 at 2.46"}}], "the parts' distances from each other, from an antisite's lattice site": [3.78, 4.4, 2.24, 4.77, 4.58, 2.54]}}, {"form": 21, "energy, eV": {"r²SCAN": 2.08, "PBEsol": 2.0, "RPBE": 1.8}, "in r²SCAN": {"parts": ["Ni vacancy", "Ni vacancy", "Al on Ni's site", {"part": "Ni interstitial", "neighbours": {"Al": "1 at 2.20, 2 at 2.26, 1 at 2.30, 1 at 2.36, 1 at 2.44", "Ni": "1 at 2.79"}}], "the parts' distances from each other, from an antisite's lattice site": [4.4, 4.07, 2.65, 4.64, 2.22, 3.65], "other atoms far off any site, with that distance": [["Al", 0.69], ["Al", 0.62]]}}], "hops, with energies likewise": [{"hop": 1, "from form": 3, "to form": 3, "moves": ["Al goes 2.27 Å, from Ni's site to Al's site", "Al goes 2.07 Å, from Al's site to Ni's site"], "saddle, eV": {"r²SCAN": 0.83, "PBEsol": 0.78, "RPBE": 0.69}}, {"hop": 2, "from form": 7, "to form": 10, "moves": ["Al goes 1.64 Å along about ⟨021⟩, from Al's site to Ni's site"], "saddle, eV": {"r²SCAN": 0.99, "PBEsol": 1.01, "RPBE": 0.87}}, {"hop": 3, "from form": 15, "to form": 3, "moves": ["Ni goes 1.93 Å, from Al's site to Ni's site", "Al goes 1.92 Å, from Ni's site to Al's site"], "saddle, eV": {"r²SCAN": 1.69, "PBEsol": 1.61, "RPBE": 1.47}}, {"hop": 4, "from form": 12, "to form": 16, "moves": ["Al goes 2.04 Å, from Al's site to Ni's site"], "saddle, eV": {"r²SCAN": 1.78, "PBEsol": 1.72, "RPBE": 1.62}}, {"hop": 5, "from form": 15, "to form": 14, "moves": ["Al goes 1.36 Å along about ⟨21-1⟩, from Ni's site to Al's site", "Ni goes 1.34 Å, from Al's site to off the sites"], "saddle, eV": {"r²SCAN": 1.77, "PBEsol": 1.65, "RPBE": 1.51}}, {"hop": 6, "from form": 13, "to form": 19, "moves": ["Al goes 1.24 Å, from Ni's site to off the sites", "Ni goes 1.11 Å, from Al's site to off the sites"], "saddle, eV": {"r²SCAN": 1.87, "PBEsol": 1.74, "RPBE": 1.58}}, {"hop": 7, "from form": 17, "to form": 7, "moves": ["Ni goes 2.04 Å along about ⟨11-1⟩, from off the sites to Ni's site", "Al goes 1.99 Å along about ⟨021⟩, from Ni's site to Al's site"], "saddle, eV": {"r²SCAN": 2.0, "PBEsol": 1.9, "RPBE": 1.72}}, {"hop": 8, "from form": 18, "to form": 3, "moves": ["Ni goes 2.33 Å, from off the sites to Ni's site"], "saddle, eV": {"r²SCAN": 2.09, "PBEsol": 2.02, "RPBE": 1.86}}, {"hop": 9, "from form": 9, "to form": 13, "moves": ["Ni goes 2.17 Å, from Ni's site to Al's site", "Al goes 1.99 Å, from Al's site to Ni's site"], "saddle, eV": {"r²SCAN": 2.12, "PBEsol": 1.99, "RPBE": 1.81}}, {"hop": 10, "from form": 9, "to form": 1, "moves": ["Al goes 3.63 Å along about ⟨101⟩, from Ni's site to Ni's site", "Al swings aside and back"], "saddle, eV": {"r²SCAN": 2.11, "PBEsol": 1.98, "RPBE": 1.82}}, {"hop": 11, "from form": 16, "to form": 4, "moves": ["Ni goes 3.23 Å, from off the sites to Ni's site", "Al goes 1.32 Å along about ⟨102⟩, from off the sites to Al's site"], "saddle, eV": {"r²SCAN": 2.14, "PBEsol": 2.06, "RPBE": 1.88}}, {"hop": 12, "from form": 17, "to form": 13, "moves": ["Al goes 2.24 Å along about ⟨-122⟩, from Al's site to Ni's site", "Al goes 1.97 Å along about ⟨21-1⟩, from Ni's site to Al's site", "Ni goes 1.06 Å, from off the sites to Al's site"], "saddle, eV": {"r²SCAN": 2.15, "PBEsol": 2.05, "RPBE": 1.84}}, {"hop": 13, "from form": 11, "to form": 18, "moves": ["Ni goes 2.29 Å along about ⟨-111⟩"], "saddle, eV": {"r²SCAN": 2.19, "PBEsol": 2.11, "RPBE": 1.94}, "r²SCAN Vineyard prefactor from form 1, THz": 41.0}, {"hop": 14, "from form": 3, "to form": 21, "moves": ["Ni goes 2.23 Å, from Ni's site to off the sites"], "saddle, eV": {"r²SCAN": 2.18, "PBEsol": 2.09, "RPBE": 1.9}}, {"hop": 15, "from form": 6, "to form": 8, "moves": ["Al goes 4.82 Å along about ⟨001⟩, from Ni's site to Ni's site"], "saddle, eV": {"r²SCAN": 2.17, "PBEsol": 2.05, "RPBE": 1.88}}, {"hop": 16, "from form": 8, "to form": 20, "moves": ["Ni goes 2.28 Å, from Ni's site to off the sites"], "saddle, eV": {"r²SCAN": 2.22, "PBEsol": 2.08, "RPBE": 1.92}}, {"hop": 17, "from form": 4, "to form": 2, "moves": ["Al goes 4.25 Å along about ⟨10-1⟩, from Ni's site to Ni's site"], "saddle, eV": {"r²SCAN": 2.21, "PBEsol": 2.09, "RPBE": 1.89}}, {"hop": 18, "from form": 2, "to form": 11, "moves": ["Ni goes 2.65 Å along about ⟨12-2⟩, from Ni's site to off the sites", "Al swings aside and back"], "saddle, eV": {"r²SCAN": 2.3, "PBEsol": 2.21, "RPBE": 2.03}, "r²SCAN Vineyard prefactor from form 1, THz": 840.0}, {"hop": 19, "from form": 12, "to form": 20, "moves": ["Ni goes 2.28 Å along about ⟨11-1⟩"], "saddle, eV": {"r²SCAN": 2.51, "PBEsol": 2.39, "RPBE": 2.2}}, {"hop": 20, "from form": 19, "to form": 14, "moves": ["Al goes 2.98 Å along about ⟨-211⟩, from Al's site to Al's site", "Al goes 2.28 Å, from Ni's site to Al's site", "Al goes 2.04 Å, from Al's site to Ni's site"], "saddle, eV": {"r²SCAN": 2.7, "PBEsol": 2.55, "RPBE": 2.27}}, {"hop": 21, "from form": 7, "to form": 21, "moves": ["Ni goes 2.66 Å along about ⟨201⟩, from Ni's site to off the sites"], "saddle, eV": {"r²SCAN": 2.99, "PBEsol": 2.84, "RPBE": 2.56}, "r²SCAN Vineyard prefactor from form 1, THz": 85.0}, {"hop": 22, "from form": 1, "to form": 6, "moves": ["Ni goes 4.37 Å along about ⟨101⟩, from Ni's site to Ni's site"], "saddle, eV": {"r²SCAN": 3.04, "PBEsol": 2.91, "RPBE": 2.63}, "r²SCAN Vineyard prefactor from form 1, THz": 44.0}], "directions": {"along a": {"the hops in one period of r²SCAN's route, each in some orientation and sense": [21, 14, 3, 5, 20, 6, 12, 7, 21, 14, 3, 5, 20, 6, 12, 7], "limiting hop": {"r²SCAN": 21, "PBEsol": 21, "RPBE": 21}, "migration barrier, eV": {"r²SCAN": 2.99, "PBEsol": 2.84, "RPBE": 2.56, "spread": "0.42 eV, or 15% of their mean size"}, "activation energy, with its formation, eV": {"r²SCAN": 5.68, "PBEsol": 5.41, "RPBE": 4.92, "spread": "0.76 eV, or 14% of their mean size"}, "r²SCAN migration volume": 7.8, "rates": {"r²SCAN unstable mode, i THz": 3.6, "r²SCAN Vineyard prefactor from form 1, in the fixed cell, THz": 85.0, "prefactor with thermal expansion, as used, THz": 1300.0, "prefactor in a method with another limiting hop or lowest form, from r²SCAN's vibrations of those, with thermal expansion, as used, THz": {"PBEsol": 1000.0, "RPBE": 1000.0}, "log10 of the passages over one such saddle each way, per second, over the number of defects in the lowest form": {"100 °C": {"r²SCAN": -25.2, "PBEsol": -23.4, "RPBE": -19.6, "spread": 5.6}, "300 °C": {"r²SCAN": -11.2, "PBEsol": -10.0, "RPBE": -7.5, "spread": 3.7}, "400 °C": {"r²SCAN": -7.3, "PBEsol": -6.3, "RPBE": -4.2, "spread": 3.1}}}, "log10 of the defect's own diffusion coefficient at 300 °C, in cm²/s": {"r²SCAN": -26.5, "PBEsol": -25.2, "RPBE": -22.8}, "limiting saddle, in r²SCAN": {"moving atoms": [{"element": "Ni", "off the straight line": 0.12, "neighbours": {"Al": "1 at 2.20, 2 at 2.24, 1 at 2.54, 1 at 2.56, 1 at 2.69"}}], "structure": {"elements, in order": "Al97Ni30", "positions": [[-13.093, -5.5041, -0.4239], [-12.0588, -4.0743, -3.0247], [-12.0439, -6.9059, -3.0328], [-10.9875, -3.2362, -0.6426], [-8.7817, -4.0212, -4.1907], [-1.1307, -7.7136, 7.8223], [-8.6159, -7.0861, -4.1282], [-7.6668, -3.1311, -1.6976], [-4.3999, -7.7182, 8.8958], [-9.8864, -5.4735, -2.0335], [-0.047, -9.1256, 5.1556], [-3.3466, -9.107, 6.728], [-6.5396, -5.4403, -0.1798], [-5.2155, -3.8691, -3.0761], [-5.4371, -7.3065, -3.0807], [-4.4524, -3.2411, -0.5993], [-15.4028, -4.0798, -4.0905], [-7.6893, -7.7151, 7.7537], [-15.342, -6.9104, -4.1159], [-14.2889, -3.2396, -1.7774], [2.1466, -7.6866, 8.9118], [-3.3189, -5.5588, -1.9714], [-6.6374, -9.1223, 5.1933], [3.2461, -9.0828, 6.7733], [-6.492, -5.4692, 4.4004], [-5.4043, -4.0677, 1.855], [-5.4418, -6.9204, 1.8034], [-4.22, -3.2036, 4.1623], [-2.1633, -4.0858, 0.5721], [-7.8379, -7.6956, -6.6241], [-2.2001, -6.9207, 0.5995], [-1.2638, -3.2915, 2.9399], [-10.8799, -7.7288, -5.3896], [-3.1834, -5.4962, 2.7876], [-0.0752, -1.8339, 0.3342], [-3.3781, -1.8239, 1.8454], [-13.0951, -12.766, -0.4245], [-12.008, -11.3695, -3.0372], [-5.4458, -6.8757, 6.5151], [-10.9295, -10.5731, -0.677], [-8.5501, -11.249, -4.0734], [-7.9259, -7.4544, -1.4712], [-2.138, -6.8888, 5.3762], [-7.946, -10.8992, -1.484], [-10.9386, -7.7205, -0.6689], [-9.834, -12.8395, -2.0175], [-6.603, -9.1589, -4.792], [-9.7899, -9.1586, -2.8033], [-13.097, -5.4963, -5.1289], [-5.4856, -11.3594, 1.7497], [-12.0283, -6.8782, -7.7323], [-4.4265, -10.5597, 4.1402], [-2.2134, -11.3478, 0.59], [-1.1111, -7.7231, 2.9911], [-8.7506, -6.8674, -8.978], [-1.1189, -10.5368, 2.975], [-4.3986, -7.7106, 4.1616], [-9.791, -5.4763, -6.7623], [-0.041, -9.1304, 0.3736], [-3.3695, -9.1264, 1.9873], [0.0551, -5.4818, 4.3135], [1.0881, -4.0695, 1.7217], [1.1666, -6.909, 1.7174], [2.1993, -3.2362, 4.1036], [-8.7504, -4.0627, 0.6442], [-14.2688, -7.7334, -6.4783], [-8.837, -6.8718, 0.8285], [-7.6778, -3.223, 3.0315], [-4.3702, -7.7534, -5.4774], [-9.8395, -5.4167, 2.8367], [-6.6192, -1.7832, 0.4707], [-9.9364, -1.8479, 1.9697], [-6.5276, -12.8649, -0.3493], [-5.6209, -11.2211, -3.0537], [1.1192, -6.8767, 6.5083], [-4.5332, -10.5337, -0.6638], [-15.3093, -11.3728, -4.1421], [-14.2529, -7.7429, -1.7553], [-8.783, -6.8685, 5.417], [-14.2385, -10.5345, -1.7576], [-4.5107, -7.7439, -0.6302], [-3.3018, -12.6973, -1.9944], [-13.1732, -9.1462, -4.3652], [-3.3096, -9.1776, -2.7407], [-6.5193, -5.5016, -5.3095], [1.152, -11.3566, 1.7031], [-5.4998, -6.9007, -7.8186], [2.1911, -10.5645, 4.049], [-8.8431, -11.3909, 0.8503], [-7.6867, -7.713, 3.0806], [-15.3434, -6.8967, -8.8526], [-7.697, -10.5596, 3.1013], [2.1575, -7.6981, 4.1293], [-16.4423, -5.5454, -6.6956], [-6.6323, -9.1491, 0.475], [-9.9117, -9.1111, 2.0323], [-7.2469, -5.4038, -2.6895], [-10.6853, -5.5014, -4.4761], [-12.2923, -1.8272, -2.1109], [-9.0131, -1.8162, -0.2358], [-14.0547, -5.4913, -2.6482], [-4.2252, -5.5396, -4.453], [-5.7139, -1.7811, -2.089], [-2.4471, -1.8189, -0.3546], [-0.8474, -5.5237, 2.0339], [-4.1567, -5.4772, 0.3146], [-12.2316, -9.1299, -6.7964], [-0.8532, -5.5576, 6.8855], [-4.0997, -5.4547, 5.0379], [-12.2423, -9.1368, -2.1233], [-8.9666, -9.1512, -0.187], [-0.8629, -12.7483, 2.0093], [-4.1559, -12.7836, 0.3004], [-5.7296, -9.1403, 2.7426], [-2.427, -9.1235, 4.4688], [-7.4331, -5.4581, 2.1857], [-10.7336, -5.4578, 0.2645], [-5.7702, -9.1412, -6.972], [-15.5824, -9.1448, -5.0246], [-7.451, -5.4691, 6.8807], [2.3978, -5.4395, 5.0701], [-7.1052, -9.1732, -2.6536], [-2.4819, -9.1392, -0.3225], [-7.4467, -12.8083, 2.1881], [-10.743, -12.8145, 0.2821], [0.8607, -9.1323, 2.6331], [-9.0249, -9.125, 4.518]]}}}, "along b": {"the hops in one period of r²SCAN's route, each in some orientation and sense": [18, 13, 8, 1, 8, 13, 18, 18, 13, 8, 1, 8, 13, 18], "limiting hop": {"r²SCAN": 18, "PBEsol": 18, "RPBE": 18}, "migration barrier, eV": {"r²SCAN": 2.3, "PBEsol": 2.21, "RPBE": 2.03, "spread": "0.27 eV, or 12% of their mean size"}, "activation energy, with its formation, eV": {"r²SCAN": 4.99, "PBEsol": 4.78, "RPBE": 4.39, "spread": "0.60 eV, or 13% of their mean size"}, "r²SCAN migration volume": 1.8, "rates": {"r²SCAN unstable mode, i THz": 3.1, "r²SCAN Vineyard prefactor from form 1, in the fixed cell, THz": 840.0, "prefactor with thermal expansion, as used, THz": 1600.0, "prefactor in a method with another limiting hop or lowest form, from r²SCAN's vibrations of those, with thermal expansion, as used, THz": {"PBEsol": 1200.0, "RPBE": 1200.0}, "log10 of the passages over one such saddle each way, per second, over the number of defects in the lowest form": {"100 °C": {"r²SCAN": -15.9, "PBEsol": -14.8, "RPBE": -12.4, "spread": 3.5}, "300 °C": {"r²SCAN": -5.1, "PBEsol": -4.4, "RPBE": -2.8, "spread": 2.3}, "400 °C": {"r²SCAN": -2.0, "PBEsol": -1.5, "RPBE": -0.1, "spread": 1.9}}}, "log10 of the defect's own diffusion coefficient at 300 °C, in cm²/s": {"r²SCAN": -21.1, "PBEsol": -20.3, "RPBE": -18.8}, "limiting saddle, in r²SCAN": {"moving atoms": [{"element": "Ni", "off the straight line": 0.45, "neighbours": {"Al": "1 at 2.26, 2 at 2.38, 1 at 2.40, 1 at 2.56, 1 at 2.67, 1 at 2.76"}}, {"element": "Al", "off the straight line": 0.89, "neighbours": {"Ni": "1 at 2.26, 1 at 2.37, 1 at 2.85", "Al": "1 at 2.47, 1 at 2.55, 1 at 2.57, 1 at 2.79, 1 at 2.83, 1 at 2.87, 1 at 2.93"}}], "structure": {"elements, in order": "Al97Ni30", "positions": [[-13.1048, -5.4932, -0.4023], [-12.1217, -4.0357, -3.0322], [-12.1106, -6.9213, -3.0324], [-10.9624, -3.2167, -0.7116], [-8.7694, -4.2931, -4.5177], [-0.9783, -7.7837, 7.8209], [-8.7489, -6.972, -4.112], [-8.584, -3.0046, -2.2982], [-4.4546, -7.7334, 8.9676], [-9.9752, -5.4611, -2.0618], [0.0305, -9.2293, 5.4163], [-3.7394, -8.6897, 6.5761], [-6.1838, -5.4162, -0.2239], [-5.0225, -4.0226, -3.018], [-5.2374, -6.9136, -2.9994], [-4.3674, -3.2879, -0.565], [-15.3917, -4.0659, -4.0852], [-7.7866, -7.6993, 7.8038], [-15.3686, -6.9122, -4.0815], [-14.3688, -3.2513, -1.723], [2.0367, -7.7645, 8.8632], [-3.1412, -5.5203, -1.7039], [-6.6673, -9.1246, 5.1849], [3.2032, -9.0484, 6.7264], [-6.4881, -5.4451, 4.3622], [-5.2585, -4.0844, 1.8728], [-5.2995, -6.9194, 1.7764], [-4.3939, -3.258, 4.235], [-2.1926, -4.0802, 0.6861], [-7.7198, -7.7274, -6.5259], [-2.1891, -6.925, 0.709], [-1.0849, -3.247, 3.0396], [-10.9952, -7.7472, -5.3796], [-3.1508, -5.5076, 2.9639], [-0.1193, -1.8317, 0.4026], [-3.3696, -1.8673, 2.0138], [-13.135, -12.7947, -0.3857], [-12.0393, -11.3934, -2.9567], [-5.5969, -6.8465, 6.5383], [-10.9764, -10.5357, -0.6105], [-8.6951, -11.3897, -4.0929], [-7.6336, -7.7599, -1.7774], [-2.049, -6.8893, 5.3943], [-7.6448, -10.5815, -1.7233], [-10.9848, -7.7121, -0.6346], [-9.7838, -12.8773, -1.9706], [-6.632, -9.0952, -4.3636], [-9.8952, -9.1743, -2.7686], [-13.1465, -5.4865, -5.1594], [-5.476, -11.3693, 1.7466], [-12.0469, -6.9246, -7.7714], [-4.4655, -10.5558, 4.1548], [-2.181, -11.3636, 0.6514], [-1.0639, -7.7575, 3.0907], [-8.8069, -6.9059, -8.8968], [-1.0553, -10.481, 2.9776], [-4.4018, -7.7109, 4.1455], [-9.8764, -5.5143, -6.7964], [-0.0538, -9.11, 0.3815], [-3.3533, -9.1455, 2.0099], [0.0904, -5.4574, 4.3272], [1.1309, -4.0563, 1.702], [1.133, -6.8802, 1.7454], [2.1751, -3.233, 4.0932], [-8.6197, -4.0961, 0.455], [-14.3064, -7.7085, -6.4853], [-8.6757, -6.8519, 0.5754], [-7.6812, -3.2701, 2.9757], [-4.3634, -7.7546, -5.4667], [-9.7326, -5.4301, 2.715], [-6.6811, -1.8549, 0.6084], [-9.9092, -1.8773, 1.9431], [-6.4958, -12.8133, -0.3893], [-5.4321, -11.3789, -3.052], [1.1848, -6.8967, 6.4643], [-4.4233, -10.5609, -0.6404], [-15.338, -11.3634, -4.1362], [-14.3106, -7.7301, -1.718], [-8.7454, -6.8686, 5.3584], [-14.2972, -10.5393, -1.7287], [-4.4152, -7.7086, -0.6112], [-3.25, -12.8047, -1.966], [-13.2444, -9.1766, -4.3536], [-3.3206, -9.1617, -2.7959], [-6.4648, -5.5415, -5.2363], [1.1235, -11.3878, 1.7301], [-5.4813, -6.8745, -7.773], [2.1862, -10.5371, 4.0745], [-8.7329, -11.3642, 0.644], [-7.6439, -7.6902, 2.989], [-15.3193, -6.8852, -8.9217], [-7.7157, -10.5637, 3.0505], [2.1208, -7.7416, 4.1604], [-16.3823, -5.4939, -6.8046], [-6.6105, -9.1335, 0.4297], [-9.8833, -9.0803, 1.9753], [-7.3326, -5.2192, -2.5122], [-10.7694, -5.5315, -4.4958], [-12.4364, -1.8034, -2.0463], [-8.9723, -1.8122, -0.2827], [-14.0459, -5.4838, -2.6428], [-4.1432, -5.5193, -4.6184], [-6.4524, -2.7758, -1.5924], [-2.5086, -1.8155, -0.2689], [-0.867, -5.4867, 2.0871], [-12.3017, -9.1428, -6.7736], [-9.0111, -9.1684, -5.0514], [-0.8031, -5.5228, 6.9033], [-4.1181, -5.5069, 5.1628], [-12.2885, -9.1446, -2.1077], [-8.9743, -9.1154, -0.2944], [-0.8904, -12.7795, 2.1035], [-4.1539, -12.7885, 0.3], [-5.7186, -9.1503, 2.6927], [-2.3961, -9.2083, 4.6417], [-7.3059, -5.4693, 2.0529], [-10.6917, -5.475, 0.2744], [-5.7221, -9.127, -6.9131], [-15.5814, -9.1611, -5.077], [-7.4847, -5.4608, 6.8914], [2.4554, -5.4568, 4.9581], [-5.6895, -9.1341, -2.131], [-2.4419, -9.141, -0.2453], [-7.4346, -12.7958, 2.1133], [-10.731, -12.7874, 0.2688], [0.9012, -9.1343, 2.5911], [-9.0064, -9.1014, 4.4541]]}}}, "along c": {"the hops in one period of r²SCAN's route, each in some orientation and sense": [21, 14, 1, 14, 21, 7, 12, 6, 20, 5, 3, 1, 3, 5, 20, 6, 12, 7], "limiting hop": {"r²SCAN": 21, "PBEsol": 21, "RPBE": 21}, "energies and rates": "the same as along a", "log10 of the defect's own diffusion coefficient at 300 °C, in cm²/s": {"r²SCAN": -26.6, "PBEsol": -25.4, "RPBE": -22.9}}}, "for reference, copper's vacancy, calculated alike": {"migration barrier, eV": {"r²SCAN": 0.81, "PBEsol": 0.82, "RPBE": 0.69}, "activation energy, with its formation, eV": {"r²SCAN": 1.96, "PBEsol": 2.07, "RPBE": 1.68}}, "doubts": ["Some of these results are doubtful; see the notes after them."], "notes_on_the_results": {"doubts": ["The potential's search left paths untried or unsettled that might be lower."]}, "run_times": ["r²SCAN relaxation of the crystal, and its stresses in each functional, in our DFT code (16 atoms): 195 s on 16 vCPUs (AMD EPYC).", "r²SCAN relaxation in our DFT code (128 atoms): 8 s on one H200.", "r²SCAN single point, with a search for lower electronic states, in our DFT code (128 atoms): 19 s on one H200.", "PBEsol single point, with a search for lower electronic states, in our DFT code (128 atoms): 12 s on one H200.", "RPBE single point, with a search for lower electronic states, in our DFT code (128 atoms): 12 s on one H200.", "r²SCAN vibrations in our DFT code, 2 runs (128 atoms): 22 to 23 s each on one H200.", "search for forms and paths on a learned potential (127 atoms): 7,119 s on 16 vCPUs (AMD EPYC).", "r²SCAN single points on proposed structures in our DFT code, 9 runs (127 atoms): 62 to 534 s each on 16 vCPUs (AMD EPYC, Intel Xeon).", "r²SCAN relaxation in our DFT code, 13 runs (127 atoms): 36 to 141 s each on 16 vCPUs (AMD EPYC, AMD EPYC 9755, Intel Xeon, Intel Xeon 6975P-C, Intel Xeon Platinum 8488C).", "r²SCAN climbing-image elastic band in our DFT code, 11 runs (127 atoms): 330 to 2,054 s each on 16 vCPUs (AMD EPYC, AMD EPYC 9755, Intel Xeon, Intel Xeon 6975P-C, Intel Xeon Platinum 8488C).", "r²SCAN relaxation in our DFT code, 13 runs (127 atoms): 9 to 15 s each on one H100.", "r²SCAN climbing-image elastic band in our DFT code, 20 runs (127 atoms): 18 to 41 s each on one H100.", "r²SCAN single point, with a search for lower electronic states, in our DFT code, 43 runs (127 atoms): 19 to 35 s each on one H100.", "PBEsol single point, with a search for lower electronic states, in our DFT code, 43 runs (127 atoms): 13 to 18 s each on one H100.", "RPBE single point, with a search for lower electronic states, in our DFT code, 43 runs (127 atoms): 13 to 22 s each on one H100.", "r²SCAN vibrations, for some of the atoms, in our DFT code, 26 runs (127 atoms): 82 to 126 s each on one H100."]}